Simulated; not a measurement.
{"film": "amorphous In–Ga–Zn oxide (In:Ga:Zn = 2:3:1)", "defect": "one added O", "series": "Added O atoms in amorphous In–Ga–Zn oxide (In:Ga:Zn = 2:3:1), from site to site", "method": "Plane-wave PAW DFT in our DFT code, at the one k-point (¼, ¼, ¼) and at the film's own fixed lattice. r²SCAN found the structures, with the middle of a smooth cutoff at 330 eV in the searches and then at 540 eV. HSE06, DD-PBE0 and HISS are single points at those structures, at 510 eV. DD-PBE0 has 1/ε∞ = 0.282 of exact exchange, by the film's calculated ε∞, and HISS is a double range-separated hybrid. An even number of electrons was relaxed without spin, and then tested for a lower magnetic state in r²SCAN, but in the hybrids only at a peroxide's saddles with a narrow gap. \"HSE06, relaxed\" is no single point, but has each structure converged again in HSE06. At each charge DFT relaxed starting structures about the site. Where a first round of those gave a form of the wanted sort, with an even number of electrons, a learned potential proposed more. The lowest form of that sort was taken, which needn't be the lowest in the cell. Where hops were searched, it then settled, step by step, into any lower minimum that it reaches with its charge kept, either over less than 0.2 eV or, if that minimum is no hop away, by a way no higher than its lowest hop. The film wasn't annealed about it. At −2 the added O is an oxide ion like the rest, and is taken to be the one that is left over when all O are matched to the perfect film's sites by the least movement. At 0 two O are bonded, as a peroxide. The first starts lay within about 3.5 Å of the chosen O, and were followed wherever they relaxed to. The charge −1, which has one hole within 4.2 Å of the added O, was searched from their forms. A single hole counts as trapped if two atoms have at least 0.45 of its spin in r²SCAN, by Hirshfeld's moments. r²SCAN tends to spread a hole, and to distort the film too little about it. It may find none where a hybrid would, and the hybrids' single points may bind one too weakly. That, or a missed form, would make the correlation energy U too low. So a hole was also relaxed in HSE06 directly, with the metals pushed back from one O near the defect, and the spin set there. It began from r²SCAN's lowest minimum, or from the form with no hole, and r²SCAN's starts may include its result. In \"HSE06, relaxed\", levels and comparisons between sites take the lower of the two forms, unless that hole went over 4.2 Å away. Where it's over 0.1 eV the lower, those comparisons leave out the other methods' values that involve this charge, as a film's means always do. They leave out those values in every method where HSE06's hole didn't stay at the defect, and r²SCAN's lies over 0.2 eV above one that spread or went elsewhere. A hop moves the defect by over 1.5 Å, or changes which anions are bonded to each other. It keeps its charge all the way, and in r²SCAN has a barrier back of at least 0.15 eV. Ways on which the charge leaves for a band weren't aimed at, and don't count. An oxide ion often moves by pushing on the next, so any O within 3 Å of it may make that move. But where the spare's own place moves no more than 1.5 Å, it's called a rearrangement, and isn't ranked among the ion's hops. A peroxide's paths were searched without spin, so a lower one on which its two holes part would be missed. A hop's barrier is r²SCAN's highest saddle over the start, with no zero-point energy or correction for images. Where it has several, those within 0.1 eV of that one were tested too, and some lower ones, as where its prefactor is large. So was every saddle at which a peroxide's bond is over 1.6 Å long, or shared with a third O, as the hybrids raise those. Its rate adds the waiting time over any of them that lengthens the wait by a quarter or more in some method. An untested one may still be the slowest. A rate is along that one way, and counts no time in any minimum but the start. A hop's end may fall further. A single hop may be undone, so these aren't the activation energies of diffusion. Climbing-image nudged elastic bands (NEBs) ran towards the likeliest neighbouring minima. A saddle was sought at each hump, and any that converged was relaxed down both sides, until saddles, or NEBs with no hump, joined the two ends, or a few rounds had run. The lowest hops found are given, with each sort of end in turn. Rates are from harmonic transition-state theory with quantum modes and no thermal expansion, times Skodje and Truhlar's tunnelling factor for a parabolic barrier. A prefactor is one saddle's rate divided by exp(−barrier/kT), so it includes the zero-point energy, which the barrier leaves out. Every method's rate has r²SCAN's prefactor, in which any other mode within 15 cm⁻¹ of zero counts as 15. The modes are the whole cell's, at the lower cutoff. Structures and charges are r²SCAN's. A way that was still unjoined after a few rounds of NEBs was dropped, unless those put it under every joined hop, in which case more were run. In, Ga and Zn count as bonded to O, F or N within 2.65, 2.35 and 2.5 Å, and to Cl within 0.35 more. Two anions are bonded within 2.1 Å, or 2.3 with Cl. A metal's count of O leaves out an added O₂. Its bond to O is broken or made if it passes that length by 0.15 Å on both sides.", "film's_making": "The film is modelled by 8 cubic, periodic and stoichiometric cells of 174 atoms, with no surface and no hydrogen of their own. A learned potential cooled each from a melt, at 10 K/ps from 1,900 to 700 K, at no pressure. r²SCAN relaxed the cells to zero pressure, though a cube keeps a shear stress of about 1 GPa, and aged them: it put a vacancy (neutral, and +2) or a proton at each O, or a hydride beside each metal atom, relaxed, undid that and relaxed again, and kept any form that was over 0.04 eV lower with no O–O or metal–metal bond. A wider search can still find lower ones. A sputtered or ALD film isn't made so, and its structure may differ.", "known_errors": "At 14 sites of seven such defects in two compositions, r²SCAN's search was repeated with about twice the starts and paths. Two, of F and Cl in an O's place, found lower starts and hadn't ended. Of the others' 14 lowest barriers, eight stayed within 0.05 eV, and six fell, by 3 to 23%, so a lower hop is often missed. Converged again in cells four times as large, in r²SCAN at the lower cutoff, 13 barriers moved by 0.06 eV (root mean square; 4% of their mean), and one of them by about 20%. Another, which moves 26 atoms, didn't converge there. At the same structures, 94 r²SCAN barriers, none of them O₂'s, differed in VASP by 0.05 eV (root mean square; 4% of their mean), and the oxide ion's by 9%. Against the RPA at the same structures, 131 barriers of F, Cl, N₂ and the oxide ion differed by 8% in r²SCAN, 4% in HSE06, 5% in DD-PBE0 and 14% in HISS (root mean squares, over their mean of 1.3 eV). But 31 of a peroxide were on average 5% under the RPA's in r²SCAN, and 28% over it in HSE06, 33% in DD-PBE0 and 55% in HISS. These defects' prefactors weren't tested, and nor was the harmonic approximation.", "lab_check": "We know of no measured barrier or rate that is surely this defect's, so these values are unchecked.", "cell": {"atoms": "In24 Ga36 Zn12 O102", "side_Å": 12.98, "film's_density_g/cm³": 5.81}, "site": "cell 2, site 93, an O that was chosen at random, apart from its cell's others", "charges": [{"charge": "−2", "start": {"it_is": "an oxide ion", "its_anions": [{"atom": "O", "its_metals_(and_how_many_O_each_has)": "Zn at 1.88 Å (4 O), Zn at 1.89 Å (4 O), Ga at 1.94 Å (6 O)", "Bader_charge_e": -1.33}]}, "other_charges'_lowest_forms,_with_electrons_at_the_conduction_edge": {"0": {"away_Å": 7.9, "over_this_start,_with_that_move_but_no_barrier_eV": {"r²SCAN": 1.37, "HSE06": 1.71, "DD-PBE0": 2.58, "HISS": 2.6, "HSE06, relaxed": 1.76}}, "−1": {"away_Å": 0.1, "over_this_start,_with_that_move_but_no_barrier_eV": {"r²SCAN": 1.02, "HSE06": 1.41, "DD-PBE0": 1.85, "HISS": 1.89, "HSE06, relaxed": 1.43}}}, "search": "22 relaxations at neighbouring places, 21 NEBs and 23 saddles, some of which may be the same", "hops": [{"hop": "the spare oxide ion moves on", "the_spare's_place_moves,_whichever_O_takes_it,_by_Å": 3.95, "saddles_on_the_way": 4, "film's_change": {"furthest_move": "O by 1.55 Å", "move_over_0.5_Å": "8 O, 1 In, 2 Ga and 2 Zn", "bonds_broken": "4 In–O, 2 Ga–O and 2 Zn–O", "bonds_made": "4 In–O, 4 Ga–O and 3 Zn–O"}, "saddle": {"its_unstable_mode_moves_most": "O", "moving_O's_metals": "Ga at 2.02 Å (6 O), Ga at 2.04 Å (5 O), In at 2.44 Å (7 O)", "atoms_within_3.5_Å_of_the_moving_O_xyz": "O 0.00 0.00 0.00; Ga -1.79 -0.83 -0.43; Ga 1.13 1.62 -0.52; In 0.72 -1.16 -2.02; Ga -1.25 2.12 0.48; O -0.75 -2.41 -0.53; Ga 0.79 -2.35 0.75; O 1.77 0.59 -1.92; O 0.52 2.45 1.07; O -2.56 0.97 -0.47; O -1.28 -0.51 -2.53; O -0.41 2.49 -1.46; O -0.02 -1.68 2.45; Ga -1.26 -0.25 2.75; O -2.53 -1.07 1.48; O 1.95 -2.37 -0.72; O -1.99 1.41 2.12; O 2.88 0.95 1.18", "imaginary_wavenumber_cm⁻¹": 101}, "end": {"it_is": "an oxide ion", "its_anions": [{"atom": "O", "its_metals_(and_how_many_O_each_has)": "Ga at 1.93 Å (5 O), Ga at 1.98 Å (6 O), Ga at 2.12 Å (5 O)", "Bader_charge_e": -1.35}]}, "end_over_the_start_eV": {"r²SCAN": 0.14, "HSE06": 0.16, "DD-PBE0": 0.21, "HISS": 0.41, "HSE06, relaxed": 0.16}, "barrier_eV": {"r²SCAN": 0.39, "HSE06": 0.41, "DD-PBE0": 0.46, "HISS": 0.69, "HSE06, relaxed": 0.42}, "barrier's_range_across_methods": {"eV": 0.3, "percent_of_their_mean": 64}, "zero-point_change_eV": -0.08, "other_saddles_that_slow_it": [{"over_r²SCAN's_highest_eV": {"r²SCAN": -0.01, "HSE06": -0.08, "DD-PBE0": -0.12, "HISS": -0.29}, "imaginary_wavenumber_cm⁻¹": 58, "zero-point_change_eV": -0.01, "prefactor_THz": {"100 °C": 3.1, "250 °C": 3.0, "400 °C": 3.0}}, {"over_r²SCAN's_highest_eV": {"r²SCAN": -0.15, "HSE06": -0.23, "DD-PBE0": -0.28, "HISS": -0.5}, "imaginary_wavenumber_cm⁻¹": 68, "zero-point_change_eV": 0.0, "prefactor_THz": {"100 °C": 1.9, "250 °C": 2.0, "400 °C": 2.1}}], "rates": {"100 °C": {"prefactor_THz": 120.0, "log10_of_the_rate_per_second": {"r²SCAN": 7.4, "HSE06": 7.8, "DD-PBE0": 7.5, "HISS": 4.8, "HSE06, relaxed": 7.8}, "range_in_decades": 3.1}, "250 °C": {"prefactor_THz": 81.0, "log10_of_the_rate_per_second": {"r²SCAN": 8.8, "HSE06": 9.2, "DD-PBE0": 9.0, "HISS": 7.2, "HSE06, relaxed": 9.1}, "range_in_decades": 1.9}, "400 °C": {"prefactor_THz": 69.0, "log10_of_the_rate_per_second": {"r²SCAN": 9.6, "HSE06": 9.9, "DD-PBE0": 9.8, "HISS": 8.6, "HSE06, relaxed": 9.8}, "range_in_decades": 1.3}}, "notes": ["Its rates count the other saddles given too, while the barrier and the prefactor beside them are those of r²SCAN's highest alone. A height over it is from single points at both saddles, as the search left them, with spin tested only at a narrow gap. Relaxed HSE06 takes HSE06's.", "Much of the cell rearranges on the way, so its barrier and prefactor may depend strongly on the cell's size."]}, {"hop": "the spare oxide ion moves on", "the_spare's_place_moves,_whichever_O_takes_it,_by_Å": 6.68, "saddles_on_the_way": 3, "film's_change": {"furthest_move": "O by 3.07 Å", "move_over_0.5_Å": "10 O, 2 In, 1 Zn and 2 Ga", "bonds_broken": "6 In–O, 5 Ga–O and 4 Zn–O", "bonds_made": "9 In–O, 3 Ga–O and 6 Zn–O"}, "saddle": {"its_unstable_mode_moves_most": "O", "moving_O's_metals": "Ga at 1.87 Å (5 O), In at 2.16 Å (6 O)", "atoms_within_3.5_Å_of_the_moving_O_xyz": "O 0.00 0.00 0.00; Ga 1.21 -0.27 1.41; In -0.87 -1.93 -0.42; O 0.54 -2.22 1.27; O 1.59 1.59 1.32; In 1.55 2.18 -0.69; O 0.95 -2.01 -1.75; O -2.05 -0.70 -1.90; O 0.21 1.63 -2.37; O -2.81 -0.36 0.77; In -1.77 1.57 -1.77; In 1.22 -0.14 -2.70; O 2.80 0.60 -1.33; Ga -2.69 1.37 1.33; Zn 2.21 -2.44 -0.23; O -2.09 2.58 0.09; O 2.96 -1.01 1.15", "imaginary_wavenumber_cm⁻¹": 43}, "end": {"it_is": "an oxide ion", "its_anions": [{"atom": "O", "its_metals_(and_how_many_O_each_has)": "In at 2.08 Å (6 O), In at 2.12 Å (5 O), In at 2.20 Å (6 O)", "Bader_charge_e": -1.26}]}, "end_over_the_start_eV": {"r²SCAN": -0.46, "HSE06": -0.47, "DD-PBE0": -0.47, "HISS": -0.49, "HSE06, relaxed": -0.46}, "barrier_eV": {"r²SCAN": 0.63, "HSE06": 0.73, "DD-PBE0": 0.76, "HISS": 0.88}, "barrier's_range_across_methods": {"eV": 0.25, "percent_of_their_mean": 34}, "zero-point_change_eV": -0.02, "rates": {"100 °C": {"prefactor_THz": 7.0, "log10_of_the_rate_per_second": {"r²SCAN": 4.4, "HSE06": 3.0, "DD-PBE0": 2.6, "HISS": 1.0}, "range_in_decades": 3.4}, "250 °C": {"prefactor_THz": 6.3, "log10_of_the_rate_per_second": {"r²SCAN": 6.8, "HSE06": 5.8, "DD-PBE0": 5.5, "HISS": 4.3}, "range_in_decades": 2.4}, "400 °C": {"prefactor_THz": 6.0, "log10_of_the_rate_per_second": {"r²SCAN": 8.1, "HSE06": 7.3, "DD-PBE0": 7.1, "HISS": 6.2}, "range_in_decades": 1.9}}, "notes": ["At the saddle, a run in relaxed HSE06 failed.", "Much of the cell rearranges on the way, so its barrier and prefactor may depend strongly on the cell's size."]}], "barriers_of_the_other_hops_that_were_found,_in_r²SCAN_at_the_lower_cutoff_eV": [0.82, 2.36], "notes": ["r²SCAN's search also met a minimum 0.47 eV under the start, with the defect 6.7 Å away and 15 of the atoms moved by over 0.5 Å. That may be a gain of the film's own."]}, {"charge": "0", "start": {"it_is": "a peroxide ion", "bonds": ["O–O at 1.474 Å"], "its_anions": [{"atom": "O", "its_metals_(and_how_many_O_each_has)": "Ga at 1.93 Å (4 O), Ga at 1.96 Å (5 O)", "Bader_charge_e": -0.75}, {"atom": "O", "its_metals_(and_how_many_O_each_has)": "Ga at 2.00 Å (5 O), Ga at 2.07 Å (5 O)", "Bader_charge_e": -0.68}]}, "other_charges'_lowest_forms,_with_electrons_at_the_conduction_edge": {"−1": {"away_Å": 8.0, "over_this_start,_with_that_move_but_no_barrier_eV": {"r²SCAN": -0.35, "HSE06": -0.3, "DD-PBE0": -0.73, "HISS": -0.72, "HSE06, relaxed": -0.33}}, "−2": {"away_Å": 7.9, "over_this_start,_with_that_move_but_no_barrier_eV": {"r²SCAN": -1.37, "HSE06": -1.71, "DD-PBE0": -2.58, "HISS": -2.6, "HSE06, relaxed": -1.76}}}, "search": "36 relaxations at neighbouring places, 20 NEBs and 25 saddles, some of which may be the same", "hops": [{"hop": "the O–O bond passes to another pair of O", "saddles_on_the_way": 1, "film's_change": {"furthest_move": "O by 1.67 Å", "move_over_0.5_Å": "4 O and 1 Ga", "bonds_broken": "2 In–O and 1 Ga–O", "bonds_made": "3 In–O"}, "saddle": {"its_unstable_mode_moves_most": "O", "bonds": ["O–O at 1.969 Å", "O–O at 1.980 Å"], "its_anions": [{"atom": "O", "its_metals_(and_how_many_O_each_has)": "Ga at 1.85 Å (4 O), In at 2.15 Å (7 O)", "Bader_charge_e": -1.02}, {"atom": "O", "its_metals_(and_how_many_O_each_has)": "Ga at 1.86 Å (4 O), Ga at 1.90 Å (5 O)", "Bader_charge_e": -1.06}, {"atom": "O", "its_metals_(and_how_many_O_each_has)": "Ga at 2.08 Å (5 O), Ga at 2.08 Å (5 O), In at 2.45 Å (7 O)", "Bader_charge_e": -0.67}], "moving_O's_metals": "Ga at 2.08 Å (5 O), Ga at 2.08 Å (5 O), In at 2.45 Å (7 O)", "atoms_within_3.5_Å_of_the_moving_O_xyz": "O 0.00 0.00 0.00; O -1.62 -0.81 -0.77; O 1.17 0.78 1.39; Ga -0.27 -1.54 1.37; Ga 1.45 -1.05 -1.07; In -2.25 0.84 0.44; O 0.95 -2.30 0.22; O -1.42 -0.25 2.18; O -0.89 2.61 0.31; Ga 0.25 2.34 1.78; O 2.84 0.11 -0.80; O 0.55 -0.93 -2.76; Ga 3.04 0.83 1.09", "imaginary_wavenumber_cm⁻¹": 305}, "end": {"it_is": "a peroxide ion", "bonds": ["O–O at 1.501 Å"], "its_anions": [{"atom": "O", "its_metals_(and_how_many_O_each_has)": "Ga at 1.86 Å (4 O), In at 2.45 Å (7 O)", "Bader_charge_e": -0.74}, {"atom": "O", "its_metals_(and_how_many_O_each_has)": "Ga at 2.06 Å (5 O), In at 2.21 Å (7 O)", "Bader_charge_e": -0.69}]}, "end_over_the_start_eV": {"r²SCAN": 0.01, "HSE06": 0.04, "DD-PBE0": 0.04, "HISS": 0.04}, "barrier_eV": {"r²SCAN": 0.84, "HSE06": 1.33, "DD-PBE0": 1.42, "HISS": 1.73, "HSE06, relaxed": 1.32}, "barrier's_range_across_methods": {"eV": 0.9, "percent_of_their_mean": 67}, "zero-point_change_eV": -0.06, "rates": {"100 °C": {"prefactor_THz": 22.0, "log10_of_the_rate_per_second": {"r²SCAN": 2.0, "HSE06": -4.6, "DD-PBE0": -5.9, "HISS": -10.1, "HSE06, relaxed": -4.4}, "range_in_decades": 12.1}, "250 °C": {"prefactor_THz": 16.0, "log10_of_the_rate_per_second": {"r²SCAN": 5.1, "HSE06": 0.4, "DD-PBE0": -0.5, "HISS": -3.5, "HSE06, relaxed": 0.5}, "range_in_decades": 8.6}, "400 °C": {"prefactor_THz": 14.0, "log10_of_the_rate_per_second": {"r²SCAN": 6.9, "HSE06": 3.2, "DD-PBE0": 2.5, "HISS": 0.2, "HSE06, relaxed": 3.3}, "range_in_decades": 6.7}}, "notes": ["At the end, relaxing in HSE06 led to another structure, with a move of 0.6 Å, so that has no value."]}], "barriers_of_the_other_hops_that_were_found,_in_r²SCAN_at_the_lower_cutoff_eV": [1.1, 1.24, 1.27], "notes": ["r²SCAN's search also met a minimum 0.33 eV under the start, with the defect 4.0 Å away and 7 of the atoms moved by over 0.5 Å.", "In r²SCAN, HSE06, DD-PBE0, HISS and relaxed HSE06, another charge's lowest form lies under the top of every hop that was found, so it may sooner change its charge in a film that has free electrons. Doing so in place may take more."]}], "note_on_the_runs": "A run of rough relaxations has up to four, with the time of all and the steps of the longest.", "run_times": ["rough r²SCAN relaxations of a search, in our DFT code, 15 runs (175 atoms): 748 to 2,590 s each on 4 vCPUs (Intel Xeon).", "rough r²SCAN bands, with their saddles and descents, in our DFT code, 41 runs (175 atoms): 198 to 7,532 s each on 4 vCPUs (AMD EPYC, Intel Xeon).", "r²SCAN saddle search and single point, in our DFT code, 3 runs (175 atoms): 332 to 947 s each on 8 vCPUs (AMD EPYC, Intel Xeon).", "single points in HSE06, DD-PBE0, HISS, with the search for lower states, in our DFT code, 6 runs (175 atoms): 41 to 59 s each on one H100.", "HSE06 saddle search and single point, in our DFT code, 2 runs (175 atoms): 30 to 31 s each on one H100.", "r²SCAN relaxation and single point, in our DFT code, 3 runs (175 atoms): 255 to 640 s each on 8 vCPUs (AMD EPYC, Intel Xeon).", "HSE06 relaxation and single point, in our DFT code, 3 runs (175 atoms): 24 to 25 s each on one H100.", "the whole cell's rough r²SCAN force constants, by finite differences, in our DFT code, 8 runs (175 atoms): 184 to 233 s each on one H100.", "single points in r²SCAN, HSE06, DD-PBE0, HISS, with the search for lower states, in our DFT code, 4 runs (175 atoms): 42 to 47 s each on one H100."]}